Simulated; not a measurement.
{"formula": "La7Hf", "space_group": "Fm-3m", "property": "magnetic ground state among collinear orders", "method": {"name": "r²SCAN", "program": "dft", "known_error": "On metals with no moment on V to Ni or in an f shell in our tests, it told rightly whether a magnet has a net moment or is an antiferromagnet in 4 of 7, gave moments to 7 of 18 that have no magnetic order, and made weak magnets' moments several times too large. Its competing phases and elements may have used any of our builds. Put on one zero, their energies agreed within 0.13 meV per atom in nine of ten, but about one magnetic run in fifty ended in another state."}, "notes": ["The moments are spins alone, and a site's is that within a sphere whose radius is about 0.4 of its atom's shortest bond.", "The values with spin–orbit coupling rest on a further run, with no atom moved and the spins started along c. All the others leave it out."], "caution": "Some of these results are doubtful; see the notes after them.", "values": {"magnetic_order": "antiferromagnetic", "kind_of_order_is_decided_in_this_method": false, "net_moment_μB_per_formula_unit": 0.0, "site_moments_μB": {"Hf": [0.25, -0.25]}, "with_spin_orbit": {"sizes_of_spin_moments_μB": {"Hf": 0.4}}, "without_it_on_the_same_k_points": {"sizes_of_spin_moments_μB": {"Hf": 0.47}}, "list_of_orders": [{"order": "the ground state's order (spins opposed in half of the Hf–Hf pairs at 7.29 Å)", "energy_meV_per_magnetic_atom": -4.0}, {"order": "no moments", "energy_meV_per_magnetic_atom": 0}]}, "structure": {"cell": {"a": 10.312}, "sites": [["La", "4a", 0, 0, 0], ["La", "24d", 0, 0.25, 0.25], ["Hf", "4b", 0.5, 0.5, 0.5]], "relaxed_in": "r²SCAN", "starting_structure": "a guess, made by putting other elements into a known structure and scaling its cell"}, "ground_state": {"method": "r²SCAN", "program": "dft", "energy_above_hull_meV_per_atom": 133}, "notes_on_the_results": {"notes": ["By their coarse meshes of k-points, the list's energies can be several meV off.", "The magnetic order is undecided, since the lowest states are too close to rank with confidence. The values are for one of them. Spins are opposed in half of the Hf–Hf pairs at 7.29 Å and in all at 10.31 Å. The spins form alternating (111) layers, 6.0 Å apart. Only some starts reach its moments, and DFT often gives such a metal moments that the real one lacks, so this one's may not be real.", "This is the lowest state found from five collinear starts. The list's distances and energies, per Hf, are from rougher runs with fewer k-points, on the structure relaxed from parallel spins. With the full k-points, and relaxed only where that promised a gain, this state lies 3.3 meV per Hf below the state without moments. Relaxing this order promised next to no gain, so its structure is the one to which the parallel start relaxed."]}}